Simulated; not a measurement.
{"material": "amorphous Al₅₃Si₃₁La₁₆ oxide", "family": "silicate, aluminate and oxynitride glasses", "design": {"Al": 53, "Mg": 0, "Sr": 0, "La": 16, "Y": 0, "Sc": 0, "Ta": 0, "Ti": 0, "nitrogen": 0}, "nominal_atomic_percent": {"Al": 19.96, "Si": 11.68, "La": 6.03, "O": 62.34}, "method": "One small cell of this glass, which a learned potential quenched from the melt. r²SCAN in the DFT code relaxed the atoms without spin, in a cell whose volume the potential had set, and HSE06 was run on the result. A gap lies between a cell's highest filled and lowest empty levels at Γ, so tail and defect states count. The formation energy is from the elements' crystals and O₂ and N₂ molecules, with no correction. The quench is many orders of magnitude faster than any real melt's, and the glass has no hydrogen or pores, so a deposited film may be denser or lighter. This composition may crystallise or unmix when it is really melted.", "check_against_measurements": "None of these values has been checked against measurements.", "atoms_in_the_cell": {"Al": 16, "La": 4, "O": 50, "Si": 10}, "shows_crystalline_order": false, "formation_energy_ev_per_atom": -3.178, "r2scan_gap_ev": 4.8, "hse06_gap_ev": 6.05, "relaxation": {"converged": true, "steps": 8, "energy_change_ev": -0.073, "largest_force_left_ev_per_angstrom": 0.02}, "structure_from_the_learned_potential": {"cubic_cell_side_angstrom": 10.213, "positions_angstrom": {"Al": [[0.181, 7.706, 2.45], [8.788, 8.921, 6.411], [10.212, 6.804, 8.084], [9.102, 1.325, 7.197], [3.473, 4.831, 1.762], [0.858, 4.201, 6.6], [0.684, 4.723, 3.512], [9.479, 6.672, 5.253], [6.458, 7.518, 4.619], [8.124, 10.057, 1.74], [6.671, 5.204, 2.218], [1.7, 8.803, 0.006], [3.415, 2.062, 3.73], [2.382, 6.126, 8.891], [6.878, 9.224, 8.988], [8.263, 3.821, 6.251]], "La": [[0.362, 0.453, 3.891], [3.941, 5.12, 5.195], [5.55, 5.469, 9.39], [5.645, 2.136, 0.961]], "O": [[5.228, 4.651, 1.393], [1.323, 7.579, 9.02], [4.081, 9.131, 7.294], [7.942, 9.638, 7.705], [7.507, 2.138, 7.218], [9.337, 5.229, 6.165], [1.648, 4.363, 2.039], [3.212, 9.48, 9.793], [9.83, 2.896, 6.616], [6.377, 6.094, 3.653], [1.823, 7.794, 1.452], [8.369, 1.24, 3.07], [6.725, 4.486, 7.091], [1.553, 4.792, 5.028], [3.325, 1.231, 8.013], [3.306, 6.309, 3.027], [9.286, 9.069, 2.674], [5.701, 3.113, 9.034], [5.563, 0.203, 9.164], [4.903, 2.67, 6.493], [8.678, 6.698, 8.881], [8.483, 1.029, 0.45], [3.862, 3.724, 3.47], [6.342, 10.068, 1.757], [10.123, 7.732, 6.58], [0.596, 10.017, 0.535], [2.841, 1.544, 5.308], [7.61, 3.288, 4.728], [3.278, 5.609, 0.056], [7.458, 3.608, 2.165], [8.064, 7.748, 5.277], [9.866, 3.325, 3.415], [5.251, 7.167, 5.87], [9.47, 0.214, 5.846], [0.587, 2.42, 0.504], [10.103, 1.062, 8.551], [1.968, 1.785, 2.724], [1.045, 5.366, 7.983], [3.745, 6.452, 7.747], [7.204, 6.157, 0.8], [9.696, 6.894, 1.079], [2.523, 3.542, 6.997], [6.036, 9.123, 4.177], [4.039, 8.838, 2.512], [4.707, 1.083, 3.153], [10.089, 6.336, 3.629], [5.935, 7.747, 8.449], [1.591, 8.444, 3.725], [7.811, 8.664, 0.212], [3.317, 2.933, 0.86]], "Si": [[8.307, 2.853, 3.356], [8.398, 7.114, 0.213], [4.758, 7.684, 7.305], [4.045, 10.131, 8.61], [5.283, 9.791, 2.956], [6.166, 2.99, 7.493], [10.023, 1.082, 10.131], [1.823, 2.805, 1.436], [3.32, 2.185, 6.731], [2.8, 7.844, 2.774]]}}, "structure_relaxed_by_dft": {"cubic_cell_side_angstrom": 10.213, "positions_angstrom": {"Al": [[0.18, 7.716, 2.454], [8.797, 8.927, 6.427], [0.001, 6.791, 8.067], [9.122, 1.328, 7.201], [3.462, 4.822, 1.735], [0.863, 4.185, 6.584], [0.651, 4.721, 3.514], [9.456, 6.668, 5.259], [6.448, 7.536, 4.613], [8.108, 10.049, 1.73], [6.669, 5.204, 2.218], [1.699, 8.795, 10.203], [3.433, 2.059, 3.762], [2.382, 6.114, 8.876], [6.885, 9.22, 8.992], [8.266, 3.807, 6.232]], "La": [[0.334, 0.476, 3.881], [3.935, 5.11, 5.191], [5.568, 5.495, 9.389], [5.649, 2.145, 0.963]], "O": [[5.224, 4.673, 1.382], [1.336, 7.572, 8.993], [4.038, 9.134, 7.299], [7.992, 9.652, 7.747], [7.536, 2.157, 7.237], [9.335, 5.222, 6.164], [1.643, 4.359, 2.061], [3.225, 9.488, 9.818], [9.842, 2.882, 6.557], [6.398, 6.111, 3.647], [1.834, 7.792, 1.435], [8.356, 1.238, 3.047], [6.727, 4.49, 7.088], [1.546, 4.783, 5.016], [3.312, 1.248, 8.061], [3.303, 6.308, 3.007], [9.278, 9.078, 2.681], [5.74, 3.135, 9.057], [5.565, 0.205, 9.134], [4.921, 2.663, 6.535], [8.685, 6.708, 8.874], [8.462, 1.0, 0.421], [3.901, 3.714, 3.485], [6.316, 10.075, 1.732], [10.128, 7.725, 6.569], [0.561, 9.98, 0.493], [2.884, 1.526, 5.341], [7.588, 3.275, 4.722], [3.279, 5.612, 0.044], [7.425, 3.589, 2.165], [8.046, 7.754, 5.301], [9.839, 3.315, 3.424], [5.21, 7.191, 5.839], [9.49, 0.21, 5.859], [0.563, 2.376, 0.585], [10.138, 1.143, 8.559], [1.985, 1.781, 2.763], [1.045, 5.353, 7.967], [3.763, 6.445, 7.749], [7.231, 6.128, 0.792], [9.709, 6.918, 1.07], [2.547, 3.551, 6.983], [6.064, 9.149, 4.16], [4.027, 8.844, 2.556], [4.717, 1.097, 3.13], [10.054, 6.335, 3.627], [5.935, 7.763, 8.409], [1.571, 8.419, 3.709], [7.793, 8.636, 0.22], [3.307, 2.962, 0.884]], "Si": [[8.283, 2.841, 3.348], [8.411, 7.103, 0.209], [4.741, 7.695, 7.293], [4.038, 10.127, 8.616], [5.281, 9.801, 2.953], [6.194, 3.0, 7.512], [10.01, 1.072, 10.13], [1.817, 2.793, 1.478], [3.345, 2.182, 6.755], [2.789, 7.84, 2.762]]}}, "run_times": ["a learned potential's quench at 7 K/ps in LAMMPS, 4 melts to a run, 4 runs (401 atoms): 3,512 to 3,620 s each on 4 vCPUs (AMD EPYC).", "a learned potential's quench of 6 small cells in LAMMPS (77 atoms): 250 s on 4 vCPUs (AMD EPYC).", "r²SCAN relaxation, 6 runs (77 to 82 atoms): 21 to 56 s each on 16 vCPUs (AMD EPYC, Intel Xeon).", "r²SCAN single point, 6 runs (77 to 82 atoms): 7 to 12 s each on 16 vCPUs (AMD EPYC, Intel Xeon).", "HSE06 single point, 6 runs (77 to 82 atoms): 16 to 21 s each on 16 vCPUs (AMD EPYC)."]}